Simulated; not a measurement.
{"material": "I4₁/amd YSi₂(001) on Fm-3m PbS(100)", "family": "metals on semiconductors and insulators", "design": {"substrate": "PbS", "film": "YSi2", "fit": 1}, "method": "One abrupt interface between two stoichiometric slabs in vacuum, at 0 K, with the film strained to the substrate. Indices are on the axes of each space group's standard setting. Each crystal was relaxed beforehand in r²SCAN+rVV10 in VASP. The learned potential PET-MAD ranked its faces and endings, and with D3 chose the arrangement, and but for magnetic metals and some other magnets set the film's thinning and inner displacements and each slab's far face, which DFT holds as they are. r²SCAN+rVV10 in our DFT code (PAW, 480 eV, dipole correction) relaxed up to 6 Å on each side of the interface, and the same atoms of each slab alone, for up to three pairs of endings. The values are those of the pair with the highest work of separation less the cost of its two cuts, which is the potential's less what the bare slabs gain in DFT. Band edges are those of the unstrained bulk crystals in HSE06, plus any spin–orbit shift, lined up by the atoms' potentials in each slab's middle, and followed to the interface along any field there. The spin–orbit shifts of PbS are HSE06's own, on that build. They're how far the whole zone's edges move, against the mean potential, when the coupling is turned on.", "check_against_measurements": {"summary": "The barriers were compared with published measurements on 249 pairs, whatever face was measured and with a pair's two barriers related by its measured gap, and were 0.45 eV off for electrons and 0.53 for holes (root mean square), with the largest misses on wide gaps. Their differences between two substrates under one metal beat predicting none, though for electrons only narrowly without the gaps of over 5 eV, but those between two metals on one substrate didn't: they were 0.44 eV off against 0.38, though 70% of those measured at 0.2 eV or more had the right sign. The works were compared with those of 62 pairs, mostly from liquid drops on ceramics or glass and then raised by 28% (the median by which the solid metals' calculated surface energies exceed their liquids' measured surface tensions), and were 0.76 J/m² too high on average, most of all on nitrides, SiC and diamond, and their differences were worse than predicting none (1.04 against 0.54 J/m²). The dipole is unchecked. Where two metals' barriers were calculated to differ by 0.65 eV or more, the measured difference was typically a third of that, so a ranking of metals is the calculation's, and may not hold in real contacts. The 25 electron barriers that were calculated at 0.6 eV or less, with 1.5 eV or more for holes, were 0.5 eV too low on average. About a fifth of the library was added after this comparison: most of its magnets, ordered alloys and semimetals, every crystal of over 24 atoms, and those with Pr, Nd or a noble gas. Eleven electron barriers with those metals, seven of them Cr's, were then 0.77 eV off, or 0.43 without Cr on BN, which was 2.2 eV too low. Three more were stopped unfinished.", "properties": {"electron barrier": {"bar": "missed, with an error in a change of substrate of 0.63 eV, against a bar of 0.40 and 1.31 for predicting no change", "least_change_taken_as_resolved": "0.65 eV"}, "hole barrier": {"bar": "missed, with an error in a change of substrate of 0.80 eV, against a bar of 0.40 and 1.71 for predicting no change", "least_change_taken_as_resolved": "0.8 eV"}}, "failed": {"a barrier's change between two metals on one substrate": "an error of 0.44 eV, against a bar of 0.40 and 0.38 for predicting no change", "work of separation": "an error in a change of 1.04 J/m², against a bar of 0.45 and 0.54 for predicting no change"}}, "known_limit": "Against measurements of liquid metals on crystals with a gap, this method's works of separation did worse than predicting no change. They are those of ideal, clean faces, and can be many times the measured ones, above all on diamond, SiC and nitrides. Our DFT code often warns that a k-mesh, which is shifted off Γ, lacks the crystal's symmetry. For 107 bulk crystals with that warning, the HSE06 gaps were within 0.1 eV of VASP's. Its effect on the slabs is untested.", "warnings": ["Nothing tests how far the two crystals would react in time, or whether this interface could be grown. Other faces, endings or oxygen contents can give very different values."], "caution": "Some of these results are doubtful; see the notes after them.", "substrate": {"formula": "PbS", "space_group": "Fm-3m", "lattice_lengths_A": [5.944, 5.944, 5.944], "face": "(100)", "cells_in_the_ending": 1, "outer_planes_before_relaxing": "PbS, PbS at 3.0 Å", "on_the_relaxed_bare_face": "each element's outermost atom lies at a depth of 0.0 Å for Pb and 0.0 Å for S", "hse06_gap_eV": 0.3, "r2scan_rvv10_gap_without_spin_orbit_coupling_eV": 0.59, "spin_orbit_coupling_included": true, "bare_ionisation_energy_eV": 4.4, "bare_electron_affinity_eV": 4.1}, "film": {"formula": "YSi2", "space_group": "I4_1/amd", "lattice_lengths_A": [3.953, 3.953, 14.593], "face": "(001)", "cells_in_the_ending": 1, "outer_planes_before_relaxing": "Si, Y at 1.2 Å, Si at 2.4 Å", "on_the_relaxed_bare_face": "each element's outermost atom lies at a depth of 0.0 Å for Si and 1.1 Å for Y", "note": "The lattice lengths are the unstrained crystal's, and the bare levels the strained film's.", "bare_work_function_eV": 4.51}, "fit": "9 cells of YSi₂(001) on 8 of PbS(100), with [100] along [001], in 141.3 Å² and 236 atoms; the film is strained by +0.3% and +0.3% in the plane and −0.2% along its normal", "values": {"electron_barrier_eV": null, "hole_barrier_eV": null, "work_of_separation_J_per_m2": 0.56, "shortest_distance_across_A": 2.52, "interface_dipole_eV": null}, "standard_errors": {"electron_barrier_eV": null, "hole_barrier_eV": null, "interface_dipole_eV": null}, "definitions": {"electron_barrier_eV": "The substrate's conduction edge less the Fermi level.", "hole_barrier_eV": "The Fermi level less the substrate's valence edge.", "work_of_separation_J_per_m2": "The energy to part the interface into two relaxed slabs, with the film still strained.", "shortest_distance_across_A": "The shortest distance between an atom of the substrate and one of the film.", "interface_dipole_eV": "How far joining raises the film's levels against the substrate's, from where a common vacuum level puts them.", "standard_errors": "Rough allowances for tied endings, a field in a slab, charge in r²SCAN's bands or a semimetal's gap on the k-mesh. They aren't statistical, and leave out the method's own error."}, "search": ["the learned potential PET-MAD, with D3's dispersion, relaxed 32 placings, and has a work of separation of 0.59 J/m² for this one", "PbS ends, before relaxing and in one cell of its face, in PbS, PbS at 3.0 Å", "YSi₂ ends, before relaxing and in one cell of its face, in Si, Y at 1.2 Å, Si at 2.4 Å"], "other_endings": [], "bonding": "shortest distance across 2.52 Å (Si–S, the film's atom first); contacts within 1.17 times their covalent radii and 0.7 Å of both atoms' shortest: Si–S 0.7 per nm² at 2.52 Å, Y–S 0.7 per nm² at 2.75 Å, Si–Pb 1.4 per nm² at 2.96–2.97 Å, Y–Pb 2.1 per nm² at 3.85–3.91 Å", "structure": {"cell_A": [[8.407, 8.407, 0.0], [-8.407, 8.407, 0.0], [0.0, 0.0, 50.4]], "symbols": "Pb S Pb S Pb S Pb S Pb S Pb S Pb S Pb S Pb S Pb S Pb S Pb S Pb S Pb S Pb S Pb S Pb S Pb S Pb S Pb S Pb S Pb S Pb S Pb S Pb S Pb S Pb S Pb S Pb S Pb S Pb S Pb S Pb S Pb S Pb S Pb S Pb S Pb S Pb S Pb S Pb S Pb S Pb S Pb S Pb S Pb S Pb S Pb S Pb S Pb S Pb S Pb S Pb S Pb S Pb S Pb S Pb S Pb S Pb S Pb S Pb S Pb S Pb S Pb S Si Y Si Si Y Si Si Y Si Si Y Si Si Y Si Si Y Si Si Y Si Si Y Si Si Y Si Si Y Si Si Y Si Si Y Si Si Y Si Si Y Si Si Y Si Si Y Si Si Y Si Si Y Si Si Y Si Si Y Si Si Y Si Si Y Si Si Y Si Si Y Si Si Y Si Si Y Si Si Y Si Si Y Si Si Y Si Si Y Si Si Y Si Si Y Si Si Y Si Si Y Si Si Y Si Si Y Si", "substrate_atoms": 128, "positions_from_the_learned_potential_A": [[-2.1, 6.31, 7.02], [-4.2, 4.21, 7.07], [-4.2, 4.2, 9.85], [-2.1, 6.3, 9.8], [-2.1, 6.3, 12.95], [-4.2, 4.2, 12.95], [4.2, 12.61, 15.93], [-2.1, 6.3, 15.93], [-2.1, 6.3, 18.9], [4.2, 12.61, 18.9], [4.2, 12.61, 21.87], [-2.1, 6.3, 21.87], [-2.08, 6.3, 24.88], [4.2, 12.61, 24.86], [-4.15, 4.2, 27.93], [-2.05, 6.29, 27.65], [-2.1, 10.51, 7.02], [-4.2, 8.41, 7.07], [-4.2, 8.4, 9.85], [-2.1, 10.51, 9.8], [-2.1, 10.51, 12.95], [-4.2, 8.41, 12.95], [-4.2, 8.41, 15.93], [-2.1, 10.51, 15.93], [-2.1, 10.51, 18.9], [-4.2, 8.41, 18.9], [-4.2, 8.41, 21.87], [-2.1, 10.51, 21.87], [-2.08, 10.52, 24.91], [-4.2, 8.4, 24.85], [-4.16, 8.4, 27.74], [-2.14, 10.53, 27.76], [-6.3, 10.51, 7.02], [0.01, 0.01, 7.07], [-8.4, 8.4, 9.85], [-6.3, 10.51, 9.8], [2.1, 2.1, 12.95], [0.0, 0.0, 12.95], [0.0, 0.0, 15.93], [2.1, 2.1, 15.93], [-6.3, 10.51, 18.9], [0.0, 0.0, 18.9], [0.0, 0.0, 21.87], [-6.3, 10.51, 21.87], [-6.3, 10.51, 24.84], [0.0, 16.81, 24.84], [8.37, 8.4, 27.74], [-6.31, 10.43, 27.81], [2.11, 6.31, 7.02], [0.01, 4.21, 7.07], [0.0, 4.2, 9.85], [2.11, 6.3, 9.8], [2.1, 6.3, 12.95], [0.0, 4.2, 12.95], [-0.0, 4.2, 15.93], [2.1, 6.3, 15.93], [2.1, 6.3, 18.9], [-0.0, 4.2, 18.9], [-0.0, 4.2, 21.87], [2.1, 6.3, 21.87], [2.1, 6.34, 24.92], [0.01, 4.19, 24.86], [0.0, 4.22, 27.79], [2.11, 6.32, 27.75], [2.11, 10.51, 7.02], [0.01, 8.41, 7.07], [0.0, 8.4, 9.85], [2.11, 10.51, 9.8], [2.1, 10.51, 12.95], [0.0, 8.41, 12.95], [-0.0, 8.41, 15.93], [2.1, 10.51, 15.93], [2.1, 10.51, 18.9], [-0.0, 8.41, 18.9], [0.0, 8.41, 21.87], [2.1, 10.51, 21.87], [2.1, 10.51, 24.86], [0.02, 8.43, 24.95], [0.01, 8.38, 27.97], [2.11, 10.56, 27.91], [-6.3, 6.31, 7.02], [0.01, 12.62, 7.07], [0.0, 12.61, 9.85], [-6.3, 6.3, 9.8], [-6.3, 6.3, 12.95], [0.0, 12.61, 12.95], [-0.0, 12.61, 15.93], [-6.3, 6.3, 15.93], [2.1, 14.71, 18.9], [-0.0, 12.61, 18.9], [0.0, 12.61, 21.87], [-6.3, 6.3, 21.87], [2.1, 14.67, 24.88], [0.01, 12.61, 24.88], [-0.06, 12.61, 27.95], [-6.3, 6.32, 27.86], [-2.1, 14.71, 7.02], [4.21, 4.21, 7.07], [-4.2, 12.61, 9.85], [-2.1, 14.71, 9.8], [-2.1, 14.71, 12.95], [4.2, 4.2, 12.95], [-4.2, 12.61, 15.93], [-2.1, 14.71, 15.93], [6.3, 6.3, 18.9], [-4.2, 12.61, 18.9], [-4.2, 12.61, 21.87], [-2.1, 14.71, 21.87], [6.28, 6.29, 24.89], [4.19, 4.19, 24.86], [4.21, 4.21, 27.81], [6.26, 6.29, 27.66], [-2.1, 2.1, 7.02], [4.21, 8.41, 7.07], [4.21, 8.4, 9.85], [-2.1, 2.1, 9.8], [-2.1, 2.1, 12.95], [4.2, 8.41, 12.95], [4.2, 8.41, 15.93], [-2.1, 2.1, 15.93], [6.3, 10.51, 18.9], [4.2, 8.41, 18.9], [4.2, 8.41, 21.87], [6.3, 10.51, 21.87], [6.27, 10.51, 24.9], [4.19, 8.43, 24.93], [4.2, 8.37, 27.96], [-2.06, 2.13, 27.78], [-2.05, 12.12, 43.38], [6.36, 6.51, 42.29], [-2.05, 12.12, 41.09], [-0.64, 13.52, 39.85], [4.96, 5.11, 38.65], [-0.64, 13.52, 37.54], [6.35, 6.51, 36.29], [-2.04, 12.11, 35.17], [6.35, 6.5, 33.99], [4.92, 5.09, 32.79], [-0.62, 13.5, 31.61], [2.13, 13.75, 30.17], [0.75, 14.92, 43.38], [0.76, 0.91, 42.29], [0.75, 14.93, 41.09], [-6.25, 7.92, 39.85], [7.76, 7.92, 38.65], [-6.25, 7.92, 37.54], [0.75, 0.9, 36.29], [0.75, 14.91, 35.16], [0.78, 0.95, 34.0], [7.77, 7.94, 32.82], [-6.26, 7.94, 31.63], [-3.43, 7.88, 30.55], [-4.85, 9.31, 43.38], [3.56, 3.71, 42.29], [-4.85, 9.32, 41.09], [-3.45, 10.72, 39.85], [2.16, 2.31, 38.65], [-3.45, 10.72, 37.54], [3.55, 3.71, 36.29], [-4.85, 9.3, 35.18], [3.52, 3.68, 34.0], [2.15, 2.32, 32.69], [-3.5, 10.71, 31.58], [-0.81, 10.67, 30.4], [0.75, 9.31, 43.38], [0.76, 12.12, 42.29], [0.75, 9.32, 41.09], [2.16, 10.72, 39.85], [-0.65, 10.72, 38.65], [2.16, 10.72, 37.54], [0.75, 12.11, 36.29], [0.75, 9.32, 35.21], [0.82, 12.1, 33.98], [-0.55, 10.7, 32.71], [2.16, 10.75, 30.63], [5.14, 10.66, 30.33], [3.55, 12.12, 43.38], [-4.85, 6.51, 42.29], [3.55, 12.12, 41.09], [-3.45, 5.11, 39.85], [2.16, 13.52, 38.65], [-3.45, 5.12, 37.54], [-4.86, 6.51, 36.29], [3.55, 12.12, 35.21], [-4.91, 6.44, 33.96], [2.17, 13.41, 32.6], [-3.48, 5.09, 31.55], [-0.71, 5.17, 30.53], [-2.05, 6.51, 43.38], [-2.05, 9.32, 42.29], [-2.05, 6.52, 41.09], [-0.64, 7.92, 39.85], [-3.45, 7.92, 38.65], [-0.64, 7.92, 37.54], [-2.05, 9.31, 36.29], [-2.06, 6.51, 35.17], [-2.02, 9.35, 33.97], [-3.47, 7.91, 32.82], [-0.65, 7.92, 31.63], [2.14, 7.78, 30.43], [3.55, 6.51, 43.38], [3.56, 9.32, 42.29], [3.55, 6.52, 41.09], [4.96, 7.92, 39.85], [2.16, 7.92, 38.65], [4.96, 7.92, 37.54], [3.55, 9.31, 36.29], [3.55, 6.51, 35.17], [3.52, 9.37, 33.99], [2.12, 8.02, 32.73], [4.93, 7.93, 31.64], [7.71, 7.88, 30.55], [6.36, 9.31, 43.38], [-2.05, 3.71, 42.29], [6.36, 9.32, 41.09], [-0.64, 2.31, 39.85], [4.96, 10.72, 38.65], [-0.64, 2.31, 37.54], [-2.05, 3.71, 36.29], [6.35, 9.31, 35.17], [-2.1, 3.67, 33.97], [4.85, 10.75, 32.67], [-0.62, 2.32, 31.6], [2.14, 2.27, 30.26], [0.75, 3.71, 43.38], [0.76, 6.51, 42.29], [0.75, 3.72, 41.09], [2.16, 5.11, 39.85], [-0.65, 5.11, 38.65], [2.16, 5.12, 37.54], [0.75, 6.51, 36.29], [0.74, 3.71, 35.18], [0.79, 6.53, 33.98], [-0.65, 5.1, 32.8], [2.14, 5.07, 31.54], [5.02, 5.18, 30.52]], "relaxed_positions_A": [[-2.1, 6.31, 7.02], [-4.2, 4.21, 7.07], [-4.2, 4.2, 9.85], [-2.1, 6.3, 9.8], [-2.1, 6.3, 12.95], [-4.2, 4.2, 12.95], [4.2, 12.61, 15.93], [-2.1, 6.3, 15.93], [-2.1, 6.3, 18.9], [4.2, 12.61, 18.9], [4.2, 12.61, 21.87], [-2.1, 6.3, 21.87], [-2.09, 6.31, 24.87], [4.19, 12.61, 24.92], [-4.14, 4.21, 27.87], [-2.1, 6.31, 27.65], [-2.1, 10.51, 7.02], [-4.2, 8.41, 7.07], [-4.2, 8.4, 9.85], [-2.1, 10.51, 9.8], [-2.1, 10.51, 12.95], [-4.2, 8.41, 12.95], [-4.2, 8.41, 15.93], [-2.1, 10.51, 15.93], [-2.1, 10.51, 18.9], [-4.2, 8.41, 18.9], [-4.2, 8.41, 21.87], [-2.1, 10.51, 21.87], [-2.1, 10.51, 24.89], [-4.22, 8.41, 24.84], [-4.16, 8.41, 27.76], [-2.15, 10.5, 27.71], [-6.3, 10.51, 7.02], [0.01, 0.01, 7.07], [-8.4, 8.4, 9.85], [-6.3, 10.51, 9.8], [2.1, 2.1, 12.95], [0.0, 0.0, 12.95], [0.0, 0.0, 15.93], [2.1, 2.1, 15.93], [-6.3, 10.51, 18.9], [0.0, 0.0, 18.9], [0.0, 0.0, 21.87], [-6.3, 10.51, 21.87], [-6.3, 10.52, 24.84], [0.01, 16.81, 24.83], [8.36, 8.41, 27.74], [-6.31, 10.5, 27.84], [2.11, 6.31, 7.02], [0.01, 4.21, 7.07], [0.0, 4.2, 9.85], [2.11, 6.3, 9.8], [2.1, 6.3, 12.95], [0.0, 4.2, 12.95], [0.0, 4.2, 15.93], [2.1, 6.3, 15.93], [2.1, 6.3, 18.9], [0.0, 4.2, 18.9], [0.0, 4.2, 21.87], [2.1, 6.3, 21.87], [2.1, 6.32, 24.91], [0.01, 4.2, 24.86], [-0.01, 4.24, 27.77], [2.1, 6.29, 27.73], [2.11, 10.51, 7.02], [0.01, 8.41, 7.07], [0.0, 8.4, 9.85], [2.11, 10.51, 9.8], [2.1, 10.51, 12.95], [0.0, 8.41, 12.95], [0.0, 8.41, 15.93], [2.1, 10.51, 15.93], [2.1, 10.51, 18.9], [0.0, 8.41, 18.9], [0.0, 8.41, 21.87], [2.1, 10.51, 21.87], [2.1, 10.51, 24.88], [0.01, 8.43, 25.0], [-0.02, 8.38, 27.91], [2.1, 10.55, 27.93], [-6.3, 6.31, 7.02], [0.01, 12.62, 7.07], [0.0, 12.61, 9.85], [-6.3, 6.3, 9.8], [-6.3, 6.3, 12.95], [0.0, 12.61, 12.95], [0.0, 12.61, 15.93], [-6.3, 6.3, 15.93], [2.1, 14.71, 18.9], [0.0, 12.61, 18.9], [0.0, 12.61, 21.87], [-6.3, 6.3, 21.87], [2.1, 14.69, 24.87], [0.01, 12.61, 24.93], [-0.07, 12.61, 27.87], [-6.31, 6.28, 27.87], [-2.1, 14.71, 7.02], [4.21, 4.21, 7.07], [-4.2, 12.61, 9.85], [-2.1, 14.71, 9.8], [-2.1, 14.71, 12.95], [4.2, 4.2, 12.95], [-4.2, 12.61, 15.93], [-2.1, 14.71, 15.93], [6.3, 6.3, 18.9], [-4.2, 12.61, 18.9], [-4.2, 12.61, 21.87], [-2.1, 14.71, 21.87], [6.29, 6.3, 24.86], [4.19, 4.2, 24.87], [4.21, 4.23, 27.78], [6.3, 6.31, 27.64], [-2.1, 2.1, 7.02], [4.21, 8.41, 7.07], [4.21, 8.4, 9.85], [-2.1, 2.1, 9.8], [-2.1, 2.1, 12.95], [4.2, 8.41, 12.95], [4.2, 8.41, 15.93], [-2.1, 2.1, 15.93], [6.3, 10.51, 18.9], [4.2, 8.41, 18.9], [4.2, 8.41, 21.87], [6.3, 10.51, 21.87], [6.29, 10.51, 24.89], [4.19, 8.43, 24.98], [4.23, 8.37, 27.89], [-2.07, 2.1, 27.72], [-2.05, 12.11, 43.39], [6.36, 6.51, 42.3], [-2.05, 12.12, 41.11], [-0.64, 13.52, 39.86], [4.96, 5.11, 38.67], [-0.64, 13.52, 37.56], [6.35, 6.5, 36.31], [-2.04, 12.11, 35.2], [6.36, 6.5, 34.01], [4.94, 5.09, 32.83], [-0.64, 13.5, 31.66], [2.11, 13.77, 30.22], [0.75, 14.91, 43.39], [0.76, 0.91, 42.3], [0.75, 14.92, 41.11], [-6.25, 7.91, 39.86], [7.76, 7.91, 38.67], [-6.25, 7.92, 37.56], [0.75, 0.9, 36.31], [0.76, 14.9, 35.19], [0.78, 0.94, 34.02], [7.77, 7.93, 32.84], [-6.25, 7.93, 31.7], [-3.42, 7.89, 30.59], [-4.85, 9.31, 43.39], [3.56, 3.71, 42.3], [-4.85, 9.32, 41.11], [-3.45, 10.72, 39.86], [2.16, 2.31, 38.67], [-3.45, 10.72, 37.56], [3.55, 3.7, 36.31], [-4.85, 9.3, 35.21], [3.52, 3.68, 34.02], [2.15, 2.32, 32.73], [-3.47, 10.71, 31.67], [-0.79, 10.69, 30.49], [0.75, 9.31, 43.39], [0.76, 12.12, 42.3], [0.75, 9.32, 41.11], [2.16, 10.72, 39.86], [-0.65, 10.72, 38.67], [2.16, 10.72, 37.56], [0.75, 12.11, 36.31], [0.75, 9.31, 35.22], [0.84, 12.09, 34.0], [-0.54, 10.69, 32.77], [2.16, 10.76, 30.67], [5.13, 10.65, 30.43], [3.56, 12.11, 43.39], [-4.85, 6.51, 42.3], [3.55, 12.12, 41.11], [-3.45, 5.11, 39.86], [2.16, 13.52, 38.67], [-3.45, 5.11, 37.56], [-4.86, 6.5, 36.31], [3.56, 12.12, 35.22], [-4.91, 6.43, 33.98], [2.18, 13.41, 32.62], [-3.46, 5.11, 31.6], [-0.69, 5.16, 30.57], [-2.05, 6.51, 43.39], [-2.05, 9.31, 42.3], [-2.05, 6.52, 41.11], [-0.64, 7.91, 39.86], [-3.45, 7.91, 38.67], [-0.64, 7.92, 37.56], [-2.05, 9.31, 36.31], [-2.06, 6.51, 35.2], [-2.03, 9.35, 34.0], [-3.47, 7.91, 32.86], [-0.65, 7.92, 31.69], [2.16, 7.8, 30.51], [3.56, 6.51, 43.39], [3.56, 9.31, 42.3], [3.55, 6.52, 41.11], [4.96, 7.91, 39.86], [2.16, 7.91, 38.67], [4.96, 7.92, 37.56], [3.55, 9.31, 36.31], [3.56, 6.51, 35.2], [3.51, 9.38, 34.02], [2.11, 8.02, 32.79], [4.93, 7.92, 31.71], [7.72, 7.88, 30.58], [6.36, 9.31, 43.39], [-2.05, 3.71, 42.3], [6.36, 9.32, 41.11], [-0.64, 2.31, 39.86], [4.96, 10.72, 38.67], [-0.64, 2.31, 37.56], [-2.05, 3.7, 36.31], [6.36, 9.31, 35.2], [-2.09, 3.67, 34.0], [4.84, 10.76, 32.73], [-0.63, 2.31, 31.68], [2.15, 2.28, 30.36], [0.75, 3.71, 43.39], [0.76, 6.51, 42.3], [0.75, 3.71, 41.11], [2.16, 5.11, 39.86], [-0.65, 5.11, 38.67], [2.16, 5.11, 37.56], [0.75, 6.5, 36.31], [0.75, 3.7, 35.22], [0.79, 6.52, 34.0], [-0.65, 5.09, 32.84], [2.15, 5.09, 31.64], [5.0, 5.16, 30.57]], "largest_force_eV_per_A": 0.044}, "notes_on_the_results": {"warnings": ["Spin–orbit coupling may close or invert PbS's gap, so its edges may be out by a few tenths of an eV.", "The comparison with measurements had no search of the whole zone, and took every spin–orbit shift from r²SCAN, so it doesn't test how the edges of PbS are found here."], "why_null": "Values of electron_barrier_eV, hole_barrier_eV and interface_dipole_eV that aren't known to be sound are left out."}, "run_times": ["structure search with the learned potential PET-MAD and D3 (236 atoms): 484 s on 16 vCPUs (AMD EPYC).", "r²SCAN+rVV10 potentials and edges of a bulk crystal in our DFT code (2 atoms): 5 s on 16 vCPUs (AMD EPYC).", "HSE06 band edges of a bulk crystal in our DFT code (2 atoms): 8 s on 16 vCPUs (AMD EPYC).", "r²SCAN+rVV10 relaxation of a slab in our DFT code, 3 runs (108 to 236 atoms): 52 to 1,111 s each on 16 vCPUs (AMD EPYC, Intel Xeon).", "r²SCAN+rVV10 single point of a slab in our DFT code, 2 runs (128 to 236 atoms): 79 to 435 s each on 60 vCPUs (AMD EPYC, Intel Xeon).", "r²SCAN+rVV10 single point of a slab in our DFT code (108 atoms): 50 s on 16 vCPUs (AMD EPYC).", "HSE06 band edges of PbS, at listed points and over the zone, in our DFT code (2 atoms): 9 s on 16 vCPUs (AMD EPYC).", "HSE06 band edges of PbS over the zone, without and with spin–orbit coupling, each started from r²SCAN, in our DFT code (2 atoms): 54 s on 16 vCPUs (Intel Xeon)."]}